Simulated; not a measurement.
{"property": "energy of a planar fault in a random alloy", "host": "Ag", "host_structure": "fcc", "alloy": "Ag(1−x)Sn(x) at x = 0.083", "fault": "midpoint of the slip by 1/6[1 1 -2] on (1 1 1)", "series": ["The midpoint of the slip by 1/6[1 1 -2] on (1 1 1) in fcc Ag(1−x)Sn(x)", "The midpoint of the slip by 1/6[1 1 -2] on (1 1 1) in fcc Ag with a guest on a twelfth of the sites of Ag"], "definition": "The energy is the excess over the same cell before it slips, for each unit of area. The midpoint lies at or near the top of the slip's barrier. It's the mean over six planes, each slipped in turn, with no atoms changing places, and so with no segregation. The alloy is taken as random, in the host's structure, and needn't be stable so.", "method": "r²SCAN, with plane waves and PAW, in a leaning periodic cell of 72 atoms with no vacuum, and one fault in its 14 Å. The cell is a special quasirandom one of our own making, with as many guests in each plane, annealed so that their pairs, and the changes in those on slipping, are near a random alloy's. Its volume and atoms were relaxed. After each slip the atoms and the cell's height relaxed again, with each atomic plane's centre held sideways. The plane waves faded out smoothly about a cutoff of 420 eV, with Gaussian smearing of 0.2 eV, and energies are taken to zero width. It was relaxed on 3×3×2 k-points, and its energy is on 6×6×4. The DFT code's search for lower electronic states ran on each final structure, on the coarser mesh, and included magnetic ones. PBEsol and RPBE repeated every slip as single points on r²SCAN's structures, at 330 and 330 eV. The structures were scaled by 0.988 for PBEsol and 1.026 for RPBE, which brings the pure host to that functional's own volume. There is no spin–orbit coupling, and no vibration or temperature. r²SCAN took 3 such cells, from different seeds, and the energy is their mean. The other methods took the first alone, and add r²SCAN's change from that to the mean. The details below are the first's.", "known_errors": "The energy of slip hasn't been checked against measurements. Denser k-meshes moved three metallic alloys' energies by about 2 mJ/m² or less, which is up to a third of a small one. Six pure metals in this short cell were within 3 mJ/m² of their own records, which is 16% for Ag. Dilute cells from different seeds can be alike, and then understate the error. ", "fault_energy_mJ_per_m2": {"r2SCAN": 83.8, "PBEsol": 94.4, "RPBE": 68.8}, "agreement": "The methods agree on the sign. They span 25.6, or 31% of their mean size.", "by_cell_r2SCAN_mJ_per_m2": [83.2, 83.2, 85.1], "by_slip_mJ_per_m2": {"r2SCAN": [79.8, 63.3, 88.6, 94.3, 84.8, 88.5], "PBEsol": [90.7, 69.8, 102, 106, 94.9, 99.0], "RPBE": [66.8, 52.4, 73.2, 75.3, 68.6, 72.8]}, "standard_deviation_of_single_slips_r2SCAN_mJ_per_m2": 10.9, "at_the_fault_r2SCAN": {"on_the_coarser_mesh_mJ_per_m2": 87.8, "expansion_along_the_normal_ang": 0.07, "bonds_across_a_plane": {"Ag–Ag": {"count": 22.3, "mean_ang": 2.918}, "Ag–Sn": {"count": 4.0, "mean_ang": 2.931}, "Sn–Sn": {"count": 0.2, "mean_ang": 3.007}}}, "before_the_slip_r2SCAN": {"a_ang": 4.147, "a_over_the_host's": 1.0101, "bonds_in_the_cell": {"Ag–Ag": {"count": 362.0, "mean_ang": 2.926}, "Ag–Sn": {"count": 68.0, "mean_ang": 2.965}, "Sn–Sn": {"count": 2.0, "mean_ang": 3.074}}, "mean_bader_charges_e": {"Ag": -0.02, "Sn": 0.26}, "cell_ang": [[8.796, -5.078, 0.0], [0.0, 10.157, 0.0], [0.0, 0.0, 14.364]], "atoms_ang": ["Ag 1.471 0.912 1.233", "Ag 2.930 3.407 1.210", "Ag 4.400 0.864 1.222", "Ag 5.815 3.408 1.189", "Ag 7.287 0.824 1.176", "Sn -0.030 8.567 1.095", "Ag 1.493 5.905 1.182", "Ag 2.965 -1.702 1.210", "Ag 4.399 5.932 1.204", "Ag 5.861 -1.691 1.207", "Ag 7.291 -4.171 1.199", "Ag -0.007 3.392 1.192", "Ag 2.932 1.693 3.591", "Ag 4.390 4.233 3.594", "Ag 5.819 1.693 3.591", "Ag 7.280 4.274 3.607", "Sn -0.016 6.771 3.591", "Ag 1.493 -0.815 3.608", "Ag 2.963 6.771 3.591", "Ag 4.390 -0.848 3.588", "Ag 5.846 -3.386 3.591", "Ag 7.280 -0.888 3.575", "Ag -0.015 1.693 3.591", "Ag 1.493 4.200 3.574", "Ag -0.007 -0.007 5.990", "Ag 1.471 2.474 5.949", "Ag 2.930 -0.021 5.972", "Ag 4.400 2.522 5.960", "Ag 5.815 -0.023 5.993", "Ag 7.287 2.562 6.006", "Sn -0.030 4.976 6.087", "Ag 1.493 7.637 6.000", "Ag 2.965 5.088 5.972", "Ag 4.399 -2.547 5.978", "Ag 5.861 5.076 5.975", "Ag 7.291 -2.600 5.983", "Ag 1.459 0.808 8.365", "Sn 2.959 3.362 8.411", "Ag 4.414 0.804 8.374", "Ag 5.890 3.393 8.368", "Ag 7.289 0.842 8.396", "Ag 0.006 8.486 8.356", "Ag 1.503 5.949 8.389", "Ag 2.952 -1.697 8.357", "Ag 4.430 5.946 8.379", "Ag 5.865 -1.716 8.387", "Ag 7.326 -4.253 8.377", "Ag -0.026 3.309 8.439", "Ag 2.940 1.693 10.773", "Ag 4.439 4.253 10.811", "Ag 5.841 1.693 10.773", "Ag 7.321 4.259 10.762", "Sn 0.009 6.771 10.773", "Ag 1.481 -0.831 10.732", "Ag 2.996 6.771 10.773", "Ag 4.439 -0.867 10.735", "Ag 5.889 -3.386 10.773", "Ag 7.321 -0.874 10.784", "Ag -0.010 1.693 10.773", "Ag 1.481 4.216 10.814", "Ag -0.026 0.077 13.107", "Ag 1.459 2.577 13.181", "Sn 2.959 0.024 13.135", "Ag 4.414 2.582 13.172", "Ag 5.890 -0.007 13.178", "Ag 7.289 2.543 13.151", "Ag 0.006 5.057 13.190", "Ag 1.503 7.593 13.157", "Ag 2.952 5.082 13.189", "Ag 4.430 -2.561 13.167", "Ag 5.865 5.101 13.159", "Ag 7.326 -2.519 13.169"]}, "run_times": ["r²SCAN relaxation of the perfect crystal, in the DFT code (1 atoms): 11 s on 8 vCPUs (AMD EPYC).", "r²SCAN relaxation and single point of the perfect alloy, in the DFT code, 3 runs (72 atoms): 751 to 1,039 s each on 16 vCPUs (AMD EPYC).", "r²SCAN relaxation and single point of the alloy, slipped on one plane, in the DFT code, 18 runs (72 atoms): 655 to 2,542 s each on 16 vCPUs (AMD EPYC, AMD EPYC 9755).", "PBEsol search for the perfect crystal's volume, in the DFT code (1 atoms): 5 s on 8 vCPUs (AMD EPYC).", "PBEsol single points on r²SCAN's structures, in the DFT code, 7 runs (72 atoms): 147 to 654 s each on 16 vCPUs (AMD EPYC, AMD EPYC 9755, Intel Xeon).", "RPBE search for the perfect crystal's volume, in the DFT code (1 atoms): 6 s on 8 vCPUs (AMD EPYC).", "RPBE single points on r²SCAN's structures, in the DFT code, 7 runs (72 atoms): 131 to 553 s each on 16 vCPUs (AMD EPYC, AMD EPYC 9755, Intel Xeon)."]}